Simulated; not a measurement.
{"series": "Ideal strengths of rock-salt VC", "what_changes": "the load", "about": "These values are gathered from the members' own records, and the series may have further members that aren't given here. A pair of members is compared in the methods that have both. The methods disagree on it if two put it in opposite orders, each by more than any stated margin, and it's otherwise too close to tell if one is within that margin. Signs are counted likewise. A percentage is null where the mean size is within the margin. Agreement between methods doesn't show that they're right.", "quantities": [{"quantity": "the peak stress, in GPa", "methods_and_checks": [{"for": ["tension along [1 0 0]", "tension along [1 1 0]", "tension along [1 1 1]"], "about": "The ideal strength is the first peak of the true stress against the engineering strain, along a path that keeps the cell's periodicity and the symmetry that the load leaves. It is an upper bound for a crystal with no defects, and real ones usually fail far below it. Each functional followed its own path in VASP 6.6.1 (a patched build). On the cases calculated so far, the main method missed its check against published measurements, most of them taken from abstracts or at second hand: the limit in tension should be at least the strength of the best whiskers, nanowires and sheets, and was 2.4 times that at the median of 31 axes. But it was over 10% below in 5, mostly fcc metals along [1 1 0], whose measurements are themselves doubtful. Over all, the order was right in 84% of the pairs whose measurements differ by over 30%."}, {"for": ["shear on (0 0 1) along [1 1 0]", "shear on (1 1 0) along [1 -1 0]", "shear on (1 1 1) along [1 1 -2]"], "about": "The ideal strength is the first peak of the true stress against the engineering strain, along a path that keeps the cell's periodicity and the symmetry that the load leaves. It is an upper bound for a crystal with no defects, and real ones usually fail far below it. Each functional followed its own path in VASP 6.6.1 (a patched build). On the cases calculated so far, the main method missed its check against published measurements, most of them taken from abstracts or at second hand: a crystal's lowest limit in shear differed from the stress at an indenter's first pop-in by 38% (1.9 GPa) at the median of 22 crystals, and was the higher in 12, and the order was right in 83% of the pairs whose measurements differ by over 30%."}], "members": [{"member": "tension along [1 0 0]", "note": "In r²SCAN the path becomes unstable at about 4.9% strain and 22.5 GPa, which is 57% of its highest stress, by a soft phonon at q = (0.5, 0, -0.5). Beyond that the crystal would leave this path. It may fail there, or turn into a less symmetric form that carries more, which wasn't followed.", "r2SCAN": 39.6, "PBEsol": 43.0, "RPBE": 35.2}, {"member": "tension along [1 1 0]", "note": "In r²SCAN the path becomes unstable at about 9.4% strain and 38.7 GPa, which is 58% of its highest stress, by a soft phonon at q = (0.5, -0.5, 0). Beyond that the crystal would leave this path. It may fail there, or turn into a less symmetric form that carries more, which wasn't followed.", "r2SCAN": 66.9, "PBEsol": 70.3, "RPBE": 60.4}, {"member": "tension along [1 1 1]", "note": "In r²SCAN the path becomes unstable at about 9.6% strain and 44.4 GPa, which is 52% of its highest stress, by a soft phonon at q = (0, 0.5, -0.5). Beyond that the crystal would leave this path. It may fail there, or turn into a less symmetric form that carries more, which wasn't followed. At the highest stress, r²SCAN has a state with moments of up to 0.7 μB that is 11.9 meV an atom lower. On the same structure its stress is about 87.0 GPa, against 86.0 without spin.", "r2SCAN": 86.0, "PBEsol": 82.0, "RPBE": 76.3}, {"member": "shear on (0 0 1) along [1 1 0]", "note": "In r²SCAN the path becomes unstable at about 17.5% strain and 31.4 GPa, which is 91% of its highest stress, by a soft phonon at q = (0.5, 0, 0.5). Beyond that the crystal would leave this path. It may fail there, or turn into a less symmetric form that carries more, which wasn't followed.", "r2SCAN": 34.6, "PBEsol": 33.2, "RPBE": 30.6}, {"member": "shear on (1 1 0) along [1 -1 0]", "note": "In r²SCAN the path becomes unstable at about 7.0% strain and 17.2 GPa, which is 48% of its highest stress, by a soft phonon at q = (0.5, 0, -0.5). Beyond that the crystal would leave this path. It may fail there, or turn into a less symmetric form that carries more, which wasn't followed.", "r2SCAN": 36.1, "PBEsol": 39.1, "RPBE": 32.3}, {"member": "shear on (1 1 1) along [1 1 -2]", "note": "In r²SCAN the path becomes unstable at about 14.2% strain and 32.5 GPa, which is 50% of its highest stress, by a soft phonon at q = (0.5, -0.5, 0). Beyond that the crystal would leave this path. It may fail there, or turn into a less symmetric form that carries more, which wasn't followed.", "r2SCAN": 64.7, "PBEsol": 68.0, "RPBE": 58.0}], "agreement": {"margin": 0.2, "all methods": {"on_each_member's_sign": {"agree": 6, "disagree": 0}, "on_each_pair's_order": {"agree": 15, "disagree": 0}}, "PBEsol against r2SCAN": {"on_each_member's_sign": {"agree": 6, "disagree": 0}, "on_each_pair's_order": {"agree": 15, "disagree": 0}, "mean_difference": 1.28, "mean_absolute_difference_as_percent_of_the_mean_size": 5.6, "mean_absolute_difference_in_changes_between_members_as_percent_of_their_mean_size": 13.8}, "RPBE against r2SCAN": {"on_each_member's_sign": {"agree": 6, "disagree": 0}, "on_each_pair's_order": {"agree": 15, "disagree": 0}, "mean_difference": -5.85, "mean_absolute_difference_as_percent_of_the_mean_size": 10.7, "mean_absolute_difference_in_changes_between_members_as_percent_of_their_mean_size": 10.6}}}, {"quantity": "the strain at the peak, in per cent", "methods_and_checks": [{"for": ["tension along [1 0 0]", "tension along [1 1 0]", "tension along [1 1 1]"], "about": "The ideal strength is the first peak of the true stress against the engineering strain, along a path that keeps the cell's periodicity and the symmetry that the load leaves. It is an upper bound for a crystal with no defects, and real ones usually fail far below it. Each functional followed its own path in VASP 6.6.1 (a patched build). On the cases calculated so far, the main method missed its check against published measurements, most of them taken from abstracts or at second hand: the limit in tension should be at least the strength of the best whiskers, nanowires and sheets, and was 2.4 times that at the median of 31 axes. But it was over 10% below in 5, mostly fcc metals along [1 1 0], whose measurements are themselves doubtful. Over all, the order was right in 84% of the pairs whose measurements differ by over 30%."}, {"for": ["shear on (0 0 1) along [1 1 0]", "shear on (1 1 0) along [1 -1 0]", "shear on (1 1 1) along [1 1 -2]"], "about": "The ideal strength is the first peak of the true stress against the engineering strain, along a path that keeps the cell's periodicity and the symmetry that the load leaves. It is an upper bound for a crystal with no defects, and real ones usually fail far below it. Each functional followed its own path in VASP 6.6.1 (a patched build). On the cases calculated so far, the main method missed its check against published measurements, most of them taken from abstracts or at second hand: a crystal's lowest limit in shear differed from the stress at an indenter's first pop-in by 38% (1.9 GPa) at the median of 22 crystals, and was the higher in 12, and the order was right in 83% of the pairs whose measurements differ by over 30%."}], "members": [{"member": "tension along [1 0 0]", "note": "In r²SCAN the path becomes unstable at about 4.9% strain and 22.5 GPa, which is 57% of its highest stress, by a soft phonon at q = (0.5, 0, -0.5). Beyond that the crystal would leave this path. It may fail there, or turn into a less symmetric form that carries more, which wasn't followed.", "r2SCAN": 17.5, "PBEsol": 17.5, "RPBE": 17.5}, {"member": "tension along [1 1 0]", "note": "In r²SCAN the path becomes unstable at about 9.4% strain and 38.7 GPa, which is 58% of its highest stress, by a soft phonon at q = (0.5, -0.5, 0). Beyond that the crystal would leave this path. It may fail there, or turn into a less symmetric form that carries more, which wasn't followed.", "r2SCAN": 37.5, "PBEsol": 37.5, "RPBE": 37.5}, {"member": "tension along [1 1 1]", "note": "In r²SCAN the path becomes unstable at about 9.6% strain and 44.4 GPa, which is 52% of its highest stress, by a soft phonon at q = (0, 0.5, -0.5). Beyond that the crystal would leave this path. It may fail there, or turn into a less symmetric form that carries more, which wasn't followed. At the highest stress, r²SCAN has a state with moments of up to 0.7 μB that is 11.9 meV an atom lower. On the same structure its stress is about 87.0 GPa, against 86.0 without spin.", "r2SCAN": 35.0, "PBEsol": 35.0, "RPBE": 35.0}, {"member": "shear on (0 0 1) along [1 1 0]", "note": "In r²SCAN the path becomes unstable at about 17.5% strain and 31.4 GPa, which is 91% of its highest stress, by a soft phonon at q = (0.5, 0, 0.5). Beyond that the crystal would leave this path. It may fail there, or turn into a less symmetric form that carries more, which wasn't followed.", "r2SCAN": 24.5, "PBEsol": 24.5, "RPBE": 24.5}, {"member": "shear on (1 1 0) along [1 -1 0]", "note": "In r²SCAN the path becomes unstable at about 7.0% strain and 17.2 GPa, which is 48% of its highest stress, by a soft phonon at q = (0.5, 0, -0.5). Beyond that the crystal would leave this path. It may fail there, or turn into a less symmetric form that carries more, which wasn't followed.", "r2SCAN": 24.5, "PBEsol": 22.6, "RPBE": 22.5}, {"member": "shear on (1 1 1) along [1 1 -2]", "note": "In r²SCAN the path becomes unstable at about 14.2% strain and 32.5 GPa, which is 50% of its highest stress, by a soft phonon at q = (0.5, -0.5, 0). Beyond that the crystal would leave this path. It may fail there, or turn into a less symmetric form that carries more, which wasn't followed.", "r2SCAN": 49.0, "PBEsol": 49.0, "RPBE": 49.0}], "agreement": {"margin": 2.0, "all methods": {"on_each_member's_sign": {"agree": 6, "disagree": 0}, "on_each_pair's_order": {"agree": 14, "disagree": 0, "too_close_to_tell": 1}}, "PBEsol against r2SCAN": {"on_each_member's_sign": {"agree": 6, "disagree": 0}, "on_each_pair's_order": {"agree": 14, "disagree": 0, "too_close_to_tell": 1}, "mean_difference": -0.317, "mean_absolute_difference_as_percent_of_the_mean_size": 1.0, "mean_absolute_difference_in_changes_between_members_as_percent_of_their_mean_size": 4.6}, "RPBE against r2SCAN": {"on_each_member's_sign": {"agree": 6, "disagree": 0}, "on_each_pair's_order": {"agree": 14, "disagree": 0, "too_close_to_tell": 1}, "mean_difference": -0.333, "mean_absolute_difference_as_percent_of_the_mean_size": 1.1, "mean_absolute_difference_in_changes_between_members_as_percent_of_their_mean_size": 4.8}}}]}